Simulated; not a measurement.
{"formula": "Fe2Pd7", "space_group": "Fmmm", "property": "pair of antisites", "of": {"defect": "Fe and Pd on each other's sites", "charge": 0}, "method": {"name": "r²SCAN supercell, relaxed in a fixed cell", "program": "dft", "known_error": "It wasn't checked against measurement; in our tests larger cells changed it by up to 0.52 eV, and may change it by more where the two atoms aren't neighbours or leave their sites."}, "notes": ["Two nearby atoms of unlike elements, from among Fe and Pd, were exchanged in a ferromagnetic supercell of 72 atoms that repeats every 11.1 Å, and all atoms were relaxed in the fixed cell.", "An element's sites are numbered in the order in which the structure lists them.", "The remaining notes are on the crystal's structure and ground state.", "r²SCAN can give a metal moments that are too large, or that the real one lacks, and can choose the wrong order."], "structure": {"cell": {"a": 3.957, "b": 11.092, "c": 11.891}, "sites": [["Fe", "8i", 0, 0, 0.3424], ["Pd", "4a", 0, 0, 0], ["Pd", "8h", 0, 0.3344, 0], ["Pd", "16m", 0, 0.1562, 0.1715]], "relaxed_in": "r²SCAN", "starting_structure": "a guess, made by putting other elements into another crystal's structure, and relaxing or resizing it with learned potentials"}, "values": {"energy_to_exchange_two_nearby_atoms_eV": 0.3}, "ground_state": {"method": "r²SCAN", "program": "dft", "energy_above_hull_meV_per_atom": 0, "magnetic_order": "ferromagnetic"}, "notes_on_the_results": {"notes": ["The cheapest pair is Fe–Pd1 (2.73 Å), whose exchange takes 0.30 eV.", "The mean distance to the atoms that were nearest to each site goes from 2.66 to 2.71 Å with Pd on Fe's site (9 Pd and 1 Fe, which end at 2.68 to 2.84 Å) and from 2.70 to 2.69 Å with Fe on Pd1's site (9 Pd and 3 Fe, which end at 2.60 to 2.87 Å).", "The exchanged atoms' moments: Pd +0.3 μB, against +0.3 on its own site; Fe +3.4 μB, against +3.5 on its own site. Each is counted in a sphere whose size follows the atom's shortest bond, so part of a change can come from that. It changes the crystal's net moment by −0.69 μB.", "A learned potential (PET-OMat) gave DFT its first guesses, and found no other low minimum by pushing the atoms around this pair, leaving aside any in which it goes back. Also relaxed: Fe–Pd3 (2.67 Å), 0.11 eV higher; Fe–Pd3 (2.64 Å), 0.16 eV higher; Fe–Pd2 (2.62 Å), 0.17 eV higher. Part of that comparison is only on the relaxation's coarser k-points."]}, "run_times": {"this_property": ["The learned potential PET-OMat, relaxations of a supercell with an antisite pair (72 atoms, 4 defect positions): 28 s on 16 vCPUs (AMD EPYC).", "r²SCAN relaxation in a fixed cell, 5 runs (72 atoms, 16 k-points, spin-polarised): from 2.8 min to 4.0 min (both of those: 4 steps) on 16 vCPUs (AMD EPYC), summing to 17 min.", "r²SCAN single point, 15 runs (spin-polarised): from 94 s (9 atoms, 1,152 k-points) to 12 min (72 atoms, 144 k-points) on 16 vCPUs (AMD EPYC), summing to 56 min.", "r²SCAN single point (9 atoms, 128 k-points, spin-polarised): 41 s on 4 vCPUs (AMD EPYC).", "Together these used 20 vCPU-hours.", "Its runs, timed or not, include those on the perfect crystal."]}}